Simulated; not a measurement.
{"series": "Paramagnetic defects on a site of Y in bixbyite Y₂O₃, at the charge -1", "what_changes": "what is there (a small v is a vacancy)", "about": "These values are gathered from the members' own records, and the series may have further members that aren't given here. A pair of members is compared in the methods that have both. The methods disagree on it if two put it in opposite orders, each by more than any stated margin, and it's otherwise too close to tell if one is within that margin. Signs are counted likewise. A percentage is null where the mean size is within the margin. Agreement between methods doesn't show that they're right.", "quantities": [{"quantity": "the principal hyperfine coupling of ¹⁷O, for the shell and along the axis where it's largest in HSE06, in MHz", "methods_and_checks": ["These are calculated by DFT in VASP, in HSE06, a dielectric-dependent PBE0, r²SCAN and PBEsol, all at HSE06's static structure, with no spin–orbit coupling. Even in the hybrids, a small isotropic part can be off by tens of per cent or more for that reason, as each record's tests on radicals show. Each cell has one k-point. For the same spin density a coupling goes as 1/S. Against measured couplings, HSE06's median error in size was 7% for nuclei other than transition-metal guests' own, which passed our check, and 39% for those, which missed it: d³ and d⁵ ions were too small, and the d⁷ and d⁸ ions of Co, Ni and Cu too large."], "members": [{"member": "Al_Y, S = 1/2", "note": "on site 2 of Y's 2 kinds (6 O at a mean 2.28 Å in the crystal)", "HSE06": -24.9, "DD-PBE0": -25.6, "r²SCAN": -27.4, "PBEsol": -21.8}, {"member": "Bi_Y, S = 1/2", "note": "on site 1 of Y's 2 kinds (6 O at a mean 2.28 Å in the crystal); never the lowest charge", "HSE06": -42.1, "DD-PBE0": -42.5, "r²SCAN": -45.3, "PBEsol": -38.5}, {"member": "Co_Y, S = 3/2", "note": "on site 1 of Y's 2 kinds (6 O at a mean 2.28 Å in the crystal)", "HSE06": -12.5, "DD-PBE0": -12.4, "r²SCAN": -14.7, "PBEsol": -14.7}, {"member": "Cu_Y, S = 1/2", "note": "on site 2 of Y's 2 kinds (6 O at a mean 2.28 Å in the crystal); the PAW file's error in its metal's a is large", "HSE06": -60.6, "DD-PBE0": -59.7, "r²SCAN": -74.4, "PBEsol": -70.4}, {"member": "Fe_Y, S = 2", "note": "on site 1 of Y's 2 kinds (6 O at a mean 2.28 Å in the crystal)", "HSE06": -9.5, "DD-PBE0": -9.43, "r²SCAN": -11.6, "PBEsol": -10.3}, {"member": "Mn_Y, S = 5/2", "note": "on site 1 of Y's 2 kinds (6 O at a mean 2.28 Å in the crystal)", "HSE06": -7.24, "DD-PBE0": -7.2, "r²SCAN": -8.59, "PBEsol": -7.57}, {"member": "Ni_Y, S = 1", "note": "on site 1 of Y's 2 kinds (6 O at a mean 2.28 Å in the crystal); the PAW file's error in its metal's a is large", "HSE06": -20.6, "DD-PBE0": -20.3, "r²SCAN": -24.0, "PBEsol": -25.7}, {"member": "Sc_Y, S = 1/2", "note": "on site 1 of Y's 2 kinds (6 O at a mean 2.28 Å in the crystal)", "HSE06": -22.5, "DD-PBE0": -23.1, "r²SCAN": -25.2, "PBEsol": -19.1}, {"member": "Ti_Y, S = 1", "note": "on site 1 of Y's 2 kinds (6 O at a mean 2.28 Å in the crystal); the PAW file's error in its metal's a is large", "HSE06": 3.27, "DD-PBE0": 3.2, "r²SCAN": 1.18, "PBEsol": 3.17}, {"member": "V_Y, S = 3/2", "note": "on site 1 of Y's 2 kinds (6 O at a mean 2.28 Å in the crystal)", "HSE06": 2.61, "DD-PBE0": 2.53, "r²SCAN": 0.8, "PBEsol": 3.59}], "agreement": {"margin": 1.0, "all methods": {"on_each_member's_sign": {"agree": 9, "disagree": 0, "too_close_to_tell": 1}, "on_each_pair's_order": {"agree": 42, "disagree": 2, "too_close_to_tell": 1}}, "DD-PBE0 against HSE06": {"on_each_member's_sign": {"agree": 10, "disagree": 0}, "on_each_pair's_order": {"agree": 44, "disagree": 0, "too_close_to_tell": 1}, "mean_difference": -0.044, "mean_absolute_difference_as_percent_of_the_mean_size": 1.6, "mean_absolute_difference_in_changes_between_members_as_percent_of_their_mean_size": 2.3}, "r²SCAN against HSE06": {"on_each_member's_sign": {"agree": 9, "disagree": 0, "too_close_to_tell": 1}, "on_each_pair's_order": {"agree": 44, "disagree": 0, "too_close_to_tell": 1}, "mean_difference": -3.51, "mean_absolute_difference_as_percent_of_the_mean_size": 17.1, "mean_absolute_difference_in_changes_between_members_as_percent_of_their_mean_size": 12.8}, "PBEsol against HSE06": {"on_each_member's_sign": {"agree": 10, "disagree": 0}, "on_each_pair's_order": {"agree": 42, "disagree": 2, "too_close_to_tell": 1}, "mean_difference": -0.725, "mean_absolute_difference_as_percent_of_the_mean_size": 14.3, "mean_absolute_difference_in_changes_between_members_as_percent_of_their_mean_size": 20.7}}}, {"quantity": "the principal hyperfine coupling of ⁸⁹Y, for the shell and along the axis where it's largest in HSE06, in MHz", "methods_and_checks": ["These are calculated by DFT in VASP, in HSE06, a dielectric-dependent PBE0, r²SCAN and PBEsol, all at HSE06's static structure, with no spin–orbit coupling. Even in the hybrids, a small isotropic part can be off by tens of per cent or more for that reason, as each record's tests on radicals show. Each cell has one k-point. For the same spin density a coupling goes as 1/S. Against measured couplings, HSE06's median error in size was 7% for nuclei other than transition-metal guests' own, which passed our check, and 39% for those, which missed it: d³ and d⁵ ions were too small, and the d⁷ and d⁸ ions of Co, Ni and Cu too large."], "members": [{"member": "Al_Y, S = 1/2", "note": "on site 2 of Y's 2 kinds (6 O at a mean 2.28 Å in the crystal)", "HSE06": -66.6, "DD-PBE0": -66.9, "r²SCAN": -66.4, "PBEsol": -68.9}, {"member": "Bi_Y, S = 1/2", "note": "on site 1 of Y's 2 kinds (6 O at a mean 2.28 Å in the crystal); never the lowest charge", "HSE06": -1.96, "DD-PBE0": -1.87, "r²SCAN": -0.62, "PBEsol": -3.88}, {"member": "Co_Y, S = 3/2", "note": "on site 1 of Y's 2 kinds (6 O at a mean 2.28 Å in the crystal)", "HSE06": -0.54, "DD-PBE0": -0.52, "r²SCAN": -0.69, "PBEsol": -0.94}, {"member": "Cu_Y, S = 1/2", "note": "on site 2 of Y's 2 kinds (6 O at a mean 2.28 Å in the crystal); the PAW file's error in its metal's a is large", "HSE06": -2.0, "DD-PBE0": -1.97, "r²SCAN": -2.33, "PBEsol": -2.52}, {"member": "Ni_Y, S = 1", "note": "on site 1 of Y's 2 kinds (6 O at a mean 2.28 Å in the crystal); the PAW file's error in its metal's a is large", "HSE06": -0.55, "DD-PBE0": -0.54, "r²SCAN": -0.71, "PBEsol": -1.1}, {"member": "Sc_Y, S = 1/2", "note": "on site 1 of Y's 2 kinds (6 O at a mean 2.28 Å in the crystal)", "HSE06": -37.5, "DD-PBE0": -37.9, "r²SCAN": -35.1, "PBEsol": -37.4}, {"member": "Ti_Y, S = 1", "note": "on site 1 of Y's 2 kinds (6 O at a mean 2.28 Å in the crystal); the PAW file's error in its metal's a is large", "HSE06": -1.24, "DD-PBE0": -1.21, "r²SCAN": -1.46, "PBEsol": -2.34}, {"member": "V_Y, S = 3/2", "note": "on site 1 of Y's 2 kinds (6 O at a mean 2.28 Å in the crystal)", "HSE06": -0.92, "DD-PBE0": -0.91, "r²SCAN": -1.1, "PBEsol": -1.64}], "agreement": {"margin": 1.0, "all methods": {"on_each_member's_sign": {"agree": 4, "disagree": 0, "too_close_to_tell": 4}, "on_each_pair's_order": {"agree": 15, "disagree": 1, "too_close_to_tell": 12}}, "DD-PBE0 against HSE06": {"on_each_member's_sign": {"agree": 5, "disagree": 0, "too_close_to_tell": 3}, "on_each_pair's_order": {"agree": 18, "disagree": 0, "too_close_to_tell": 10}, "mean_difference": -0.0638, "mean_absolute_difference_as_percent_of_the_mean_size": 0.8, "mean_absolute_difference_in_changes_between_members_as_percent_of_their_mean_size": 0.8}, "r²SCAN against HSE06": {"on_each_member's_sign": {"agree": 4, "disagree": 0, "too_close_to_tell": 4}, "on_each_pair's_order": {"agree": 16, "disagree": 0, "too_close_to_tell": 12}, "mean_difference": 0.362, "mean_absolute_difference_as_percent_of_the_mean_size": 4.5, "mean_absolute_difference_in_changes_between_members_as_percent_of_their_mean_size": 4.3}, "PBEsol against HSE06": {"on_each_member's_sign": {"agree": 5, "disagree": 0, "too_close_to_tell": 3}, "on_each_pair's_order": {"agree": 18, "disagree": 0, "too_close_to_tell": 10}, "mean_difference": -0.926, "mean_absolute_difference_as_percent_of_the_mean_size": 6.8, "mean_absolute_difference_in_changes_between_members_as_percent_of_their_mean_size": 4.0}}}]}